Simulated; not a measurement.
{"property": "nucleation of a metal on a surface: a small cluster, flat against heaped", "metal": "Ag", "atoms": 5, "substrate": "Si(111), with one H on each top Si atom", "series": ["Ag clusters on Si(111), with one H on each top Si atom, by the number of atoms", "Clusters of 5 atoms on Si(111), with one H on each top Si atom, by the metal", "Clusters of 5 Ag atoms, by the substrate"], "slab": "The slab was cut from the bulk crystal, with 3 bilayers and an H-capped back. The lowest bilayer and its H are held. Its cell has 72 atoms.", "method": "Plane-wave PAW DFT, with a dipole correction, a 2×2 k-mesh and 0.03 eV of Gaussian smearing, from which the energies are extrapolated to none. r²SCAN+rVV10 (cutoff 510 eV) chose the structures. PBEsol (510 eV) and rev-vdW-DF2 (510 eV) relaxed those again wherever they give a value, with no wider search. All are on r²SCAN+rVV10's lattice. In the DFT code each final energy had a search for lower electronic states with collinear spins, which doesn't try every magnetic order. There is no spin–orbit, zero-point or thermal term, and no vibrations were calculated. The free atom is in each method's lowest state, which needn't be the real atom's.", "search": "The learned potentials PET-MAD-S v1.6.0 and PET-OMat-S v1.0.0 (with D3) and a third one relaxed 490 random, grown and altered starts, and any that split or came within 4.3 Å of its periodic image was dropped. r²SCAN+rVV10 at 450 eV on a 1×1 k-mesh shifted off Γ began to relax 19 of their low structures, and went on with 8, of which 4 had the full settings. A potential also chose some of the relaxations' steps, but every structure here ends on DFT's own forces (at most 0.06 eV/Å, or 0.08 in the other relaxed methods).", "definitions": "A cluster is heaped if an atom sits on top of others, or stands over 1.2 Å above one and clearly further from the slab, so an upright one counts. Any other is called flat, and can be tilted, puckered or even three-dimensional. Either may be a saddle. One under which a bond of the slab has parted counts apart, as reacted. Reactions, alloying and defects weren't searched for. But for their difference, the energies are of the lower of flat and heaped, and a positive binding is a gain.", "known_errors": "This method missed our own marks against measurements. In r²SCAN+rVV10, dimers' binding on metals had a median error of 47% (0.09 eV; always guessing the measured median gives 34%), too strong in 6 of 14, with the right sign in 10 of 11 changes over 0.1 eV. Lone atoms' binding, nearly all on metals, had a median error of 26% (0.53 eV; always guessing the measured median gives 15%), too strong in 21 of 26, with the right sign in 48 of 62 changes over 0.1 eV. Whether the flat cluster of six is the lower gave the observed wetting in 50 of 59 pairs, and wrongly said 'wets' in 9 and 'does not wet' in 0, while guessing that metals alone are wetted gets 50. No nitride, silica or passivated face was among these. A search of twice the effort from another seed, on 25 random pairs of this sort, ended over 0.1 eV lower for 8 of 129 structures and as much higher for 1 (by at most 1.2 eV, or 11% of that one's binding against free atoms). It found 6 forms that the first hadn't, and missed 3. With a denser mesh (and a metal one layer thicker) or a wider sheet, the binding per atom of 12 clusters of four against free atoms moved by at most 0.09 eV (2%). Heaped less flat moved by at most 0.11 eV (10% of its mean size), but for one case whose new search missed the lowest heap, by 2.0 eV.", "doubts": ["Some of these results are doubtful; see the notes after them."], "note": "Its flat form's atoms differ in height by 1.2 Å, so that form isn't a level layer.", "energies_eV": {"heaped less flat, for the whole cluster (positive if flat is lower)": {"r²SCAN+rVV10": 0.03, "PBEsol": 0.06}, "binding per atom, against lone adatoms": {"r²SCAN+rVV10": 1.05, "PBEsol": 0.83, "rev-vdW-DF2": 1.02}, "binding of the last atom, against a lone adatom": {"r²SCAN+rVV10": 1.4, "PBEsol": 1.18, "rev-vdW-DF2": 1.26}, "energy per atom over the bulk metal": {"r²SCAN+rVV10": 1.49, "PBEsol": 1.32, "rev-vdW-DF2": 1.28}, "binding per atom, against free atoms": {"r²SCAN+rVV10": 1.68, "PBEsol": 1.76, "rev-vdW-DF2": 1.49}, "binding against two clusters, of 3 and 2 atoms": {"r²SCAN+rVV10": 1.5, "PBEsol": 1.29, "rev-vdW-DF2": 1.31}}, "agreement_on_the_sign": {"heaped less flat, for the whole cluster (positive if flat is lower)": "too close to tell, as a value is within 0.05 eV of zero", "binding per atom, against lone adatoms": "all 3 methods agree"}, "changes_of_form": ["In rev-vdW-DF2 the flat cluster became heaped."], "structures_in_r²SCAN+rVV10": {"surface_cell_ang": [[11.53, 0.0], [-5.77, 9.99]], "flat": {"shape": "three-dimensional", "raised_atoms": 0, "distances_between_neighbours_ang": [2.67, 2.67, 2.68, 2.68, 2.7, 2.7, 2.76], "each_atom's_nearest_in_the_slab_ang": ["H 1.90", "H 1.90", "H 1.99", "H 2.00", "H 2.27"], "heights_over_the_clean_slab's_highest_atom_but_H_ang": [2.52, 2.52, 2.82, 2.83, 3.68], "largest_move_of_a_slab_atom_but_H_ang": 0.15, "bader_charge_e": 0.12, "atoms'_Hirshfeld_moments_muB": [-0.1, -0.1, -0.1, -0.1, -0.2], "moment_of_the_cell_muB": -1.0, "highest_filled_and_lowest_empty_level_on_the_mesh_from_the_vacuum_eV": [-4.11, -4.01], "binding_within_the_cluster_lifted_off_and_frozen_eV": 6.85, "binding_of_that_frozen_cluster_to_the_slab_eV": 1.54, "distance_to_its_periodic_image_ang": 6.5, "atoms_from_its_middle_ang": ["Ag -0.48 1.88 -0.35", "Ag -1.87 -0.51 -0.35", "Ag -0.36 -2.69 -0.06", "Ag 2.16 1.65 -0.04", "Ag 0.56 -0.33 0.80"], "nearest_slab_atoms_ang": ["H -3.48 -0.42 -1.37", "H -1.37 3.22 -1.36", "H -1.14 -3.96 -1.38", "H 2.85 2.96 -1.38", "H 1.04 -0.60 -1.40", "Si -3.15 -0.44 -2.88", "Si -1.19 2.95 -2.87", "Si -1.16 -3.80 -2.91", "Si 2.71 2.90 -2.91"]}, "heaped": {"shape": "three-dimensional", "raised_atoms": 2, "distances_between_neighbours_ang": [2.66, 2.66, 2.66, 2.68, 2.69, 2.72, 2.76], "each_atom's_nearest_in_the_slab_ang": ["H 2.36", "H 1.89, Si 2.71", "H 1.97", "H 1.90, Si 2.77", "H 2.62"], "heights_over_the_clean_slab's_highest_atom_but_H_ang": [3.75, 2.38, 2.76, 2.38, 3.75], "largest_move_of_a_slab_atom_but_H_ang": 0.13, "bader_charge_e": 0.12, "atoms'_Hirshfeld_moments_muB": [0.2, 0.1, 0.1, 0.1, 0.1], "moment_of_the_cell_muB": 1.0, "highest_filled_and_lowest_empty_level_on_the_mesh_from_the_vacuum_eV": [-4.0, -3.88], "binding_within_the_cluster_lifted_off_and_frozen_eV": 6.9, "binding_of_that_frozen_cluster_to_the_slab_eV": 1.46, "distance_to_its_periodic_image_ang": 6.5, "atoms_from_its_middle_ang": ["Ag -0.11 -0.63 0.74", "Ag -1.32 1.35 -0.62", "Ag -2.56 -1.00 -0.24", "Ag 1.44 1.14 -0.62", "Ag 2.54 -0.86 0.74"], "nearest_slab_atoms_ang": ["H -2.14 2.79 -1.52", "H 2.16 2.66 -1.50", "H -4.08 -1.04 -1.49", "H 0.10 -1.26 -1.52", "H 3.92 -0.96 -1.49", "Si -1.93 2.45 -3.02", "Si 1.96 2.43 -3.02", "Si -3.87 -0.96 -3.01", "Si 1.94 0.17 -3.70", "Si -1.90 0.17 -3.64"]}}, "lone_adatom": {"binding_against_the_free_atom_eV": {"r²SCAN+rVV10": 0.63, "PBEsol": 0.93, "rev-vdW-DF2": 0.47}, "in_r²SCAN+rVV10": {"each_atom's_nearest_in_the_slab_ang": ["H 2.46, H 2.46, H 2.46, Si 2.79, Si 2.79, Si 2.79"], "heights_over_the_clean_slab's_highest_atom_but_H_ang": [1.65], "largest_move_of_a_slab_atom_but_H_ang": 0.05, "bader_charge_e": 0.11, "atoms'_Hirshfeld_moments_muB": [-0.4], "moment_of_the_cell_muB": -1.0, "highest_filled_and_lowest_empty_level_on_the_mesh_from_the_vacuum_eV": [-3.9, -3.76]}}, "free_atom's_unpaired_electrons": {"r²SCAN+rVV10": 1.0, "PBEsol": 1.0, "rev-vdW-DF2": 1.0, "HSE06+D3(BJ)": 1.0}, "bulk_metal_cohesive_energy_eV": {"r²SCAN+rVV10": 3.17, "PBEsol": 3.09, "rev-vdW-DF2": 2.77}, "clean_slab_in_r²SCAN+rVV10": {"band_edges_from_the_vacuum_on_a_3x3_mesh_through_Gamma_eV": [-4.92, -3.63]}, "other_runs": "Those of the lone adatom, the clean slab and the other references are in this pair's record of two atoms, and each smaller cluster's in its own.", "notes_on_the_results": {"doubts": ["With 4 Ag a reacted structure lies lower in r²SCAN+rVV10, so the intact ones that the energies use are only metastable."]}, "run_times": ["relaxations with a learned potential, and not DFT, 5 runs (77 atoms): 1 to 29 s each on one shared H100.", "search for a cluster's structures on the learned potential PET-MAD-S v1.6.0 (77 atoms): 249 s on 8 vCPUs (Intel Xeon).", "search for a cluster's structures on the learned potential PET-OMat-S v1.0.0 (77 atoms): 223 s on 8 vCPUs (Intel Xeon).", "r²SCAN+rVV10 points of a first look at a cluster, in the DFT code, 9 runs (77 atoms): 47 to 169 s each on 8 vCPUs (AMD EPYC, Intel Xeon).", "r²SCAN+rVV10 points of a first look at a cluster (first steps chosen on PET-MAD-S v1.6.0, corrected to them), in the DFT code, 4 runs (77 atoms): 85 to 248 s each on 8 vCPUs (AMD EPYC, Intel Xeon).", "r²SCAN+rVV10 points of a first look at a cluster (first steps chosen on PET-OMat-S v1.0.0, corrected to them), in the DFT code, 6 runs (77 atoms): 59 to 167 s each on 8 vCPUs (AMD EPYC, Intel Xeon).", "r²SCAN+rVV10 points that relax a cluster (first steps chosen on PET-MAD-S v1.6.0, corrected to them), in the DFT code, 2 runs (77 atoms): 89 to 99 s each on 8 vCPUs (Intel Xeon).", "r²SCAN+rVV10 points that relax a cluster (first steps chosen on PET-OMat-S v1.0.0, corrected to them), in the DFT code, 5 runs (77 atoms): 35 to 233 s each on 8 vCPUs (AMD EPYC, Intel Xeon).", "r²SCAN+rVV10 points that relax a cluster, in the DFT code (77 atoms): 26 s on 8 vCPUs (AMD EPYC).", "r²SCAN+rVV10 points that relax a cluster, with the search for lower states (first steps chosen on PET-MAD-S v1.6.0, corrected to them), in the DFT code (77 atoms): 340 s on 16 vCPUs (Intel Xeon).", "r²SCAN+rVV10 points that relax a cluster, with the search for lower states (first steps chosen on PET-OMat-S v1.0.0, corrected to them), in the DFT code, 3 runs (77 atoms): 210 to 807 s each on 16 vCPUs (AMD EPYC, Intel Xeon).", "PBEsol points that relax a cluster, with the search for lower states (first steps chosen on PET-OMat-S v1.0.0, corrected to them), in the DFT code, 2 runs (77 atoms): 194 to 259 s each on 16 vCPUs (AMD EPYC).", "rev-vdW-DF2 points that relax a cluster, with the search for lower states (first steps chosen on PET-OMat-S v1.0.0, corrected to them), in the DFT code, 2 runs (77 atoms): 214 to 415 s each on 16 vCPUs (AMD EPYC, Intel Xeon).", "r²SCAN+rVV10 single points of a cluster lifted off its slab, with the search for lower states, in the DFT code, 2 runs (5 atoms): 158 to 263 s each on 8 vCPUs (AMD EPYC 9755)."]}